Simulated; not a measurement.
{"material": "Pnma Ni₂Si(100) on C2/c GdNbO₄(010)", "family": "metals on semiconductors and insulators", "design": {"substrate": "GdNbO4", "film": "Ni2Si", "fit": 1}, "method": "One abrupt interface between two stoichiometric slabs in vacuum, at 0 K, with the film strained to the substrate. Indices are on the axes of each space group's standard setting. Each crystal was relaxed beforehand in r²SCAN+rVV10 in VASP. The learned potential PET-MAD ranked its faces and endings, and with D3 chose the arrangement, and but for magnetic metals and some other magnets set the film's thinning and inner displacements and each slab's far face, which DFT holds as they are. r²SCAN+rVV10 in our DFT code (PAW, 480 eV, dipole correction) relaxed up to 6 Å on each side of the interface, and the same atoms of each slab alone, for up to three pairs of endings. The values are those of the pair with the highest work of separation less the cost of its two cuts, which is the potential's less what the bare slabs gain in DFT. Band edges are those of the unstrained bulk crystals in HSE06, plus any spin–orbit shift from r²SCAN in VASP, lined up by the atoms' potentials in each slab's middle, and followed to the interface along any field there.", "check_against_measurements": {"summary": "The barriers were compared with published measurements on 249 pairs, whatever face was measured and with a pair's two barriers related by its measured gap, and were 0.45 eV off for electrons and 0.53 for holes (root mean square), with the largest misses on wide gaps. Their differences between two substrates under one metal beat predicting none, though for electrons only narrowly without the gaps of over 5 eV, but those between two metals on one substrate didn't: they were 0.44 eV off against 0.38, though 70% of those measured at 0.2 eV or more had the right sign. The works were compared with those of 62 pairs, mostly from liquid drops on ceramics or glass and then raised by 28% (the median by which the solid metals' calculated surface energies exceed their liquids' measured surface tensions), and were 0.76 J/m² too high on average, most of all on nitrides, SiC and diamond, and their differences were worse than predicting none (1.04 against 0.54 J/m²). The dipole is unchecked. Where two metals' barriers were calculated to differ by 0.65 eV or more, the measured difference was typically a third of that, so a ranking of metals is the calculation's, and may not hold in real contacts. The 25 electron barriers that were calculated at 0.6 eV or less, with 1.5 eV or more for holes, were 0.5 eV too low on average. About a fifth of the library was added after this comparison: most of its magnets, ordered alloys and semimetals, every crystal of over 24 atoms, and those with Pr, Nd or a noble gas. Eleven electron barriers with those metals, seven of them Cr's, were then 0.77 eV off, or 0.43 without Cr on BN, which was 2.2 eV too low. Three more were stopped unfinished.", "properties": {"electron barrier": {"bar": "missed, with an error in a change of substrate of 0.63 eV, against a bar of 0.40 and 1.31 for predicting no change", "least_change_taken_as_resolved": "0.65 eV"}, "hole barrier": {"bar": "missed, with an error in a change of substrate of 0.80 eV, against a bar of 0.40 and 1.71 for predicting no change", "least_change_taken_as_resolved": "0.8 eV"}}, "failed": {"a barrier's change between two metals on one substrate": "an error of 0.44 eV, against a bar of 0.40 and 0.38 for predicting no change", "work of separation": "an error in a change of 1.04 J/m², against a bar of 0.45 and 0.54 for predicting no change"}}, "known_limit": "Against measurements of liquid metals on crystals with a gap, this method's works of separation did worse than predicting no change. They are those of ideal, clean faces, and can be many times the measured ones, above all on diamond, SiC and nitrides. Where our DFT code holds a lanthanide's 4f shell in the core, it uses pslibrary's PAW files with an added f projector. That projector was set by agreement with VASP, so a repeat in VASP isn't wholly independent.", "warnings": ["The 4f electrons of Gd are held in the core, as for a trivalent atom, by pslibrary's PAW files with an added f projector that was set by agreement with VASP.", "Nothing tests how far the two crystals would react in time, or whether this interface could be grown. Other faces, endings or oxygen contents can give very different values."], "substrate": {"formula": "GdNbO4", "space_group": "C2/c", "lattice_lengths_A": [7.089, 11.015, 5.095], "face": "(010)", "cells_in_the_ending": 1, "outer_planes_before_relaxing": "O₂, GdNb at 1.0 Å, O₂ at 2.0 Å, O₂ at 2.7 Å", "on_the_relaxed_bare_face": "each element's outermost atom lies at a depth of 0.0 Å for O, 0.9 Å for Gd and 1.1 Å for Nb", "hse06_gap_eV": 5.19, "r2scan_rvv10_gap_without_spin_orbit_coupling_eV": 4.12, "spin_orbit_coupling_included": true, "bare_ionisation_energy_eV": 8.29, "bare_electron_affinity_eV": 3.11}, "film": {"formula": "Ni2Si", "space_group": "Pnma", "lattice_lengths_A": [4.913, 3.698, 6.996], "face": "(100)", "cells_in_the_ending": 1, "outer_planes_before_relaxing": "Ni, Ni at 0.4 Å, NiSi at 1.1 Å, NiSi at 1.7 Å", "on_the_relaxed_bare_face": "each element's outermost atom lies at a depth of 0.0 Å for Ni and 0.7 Å for Si", "note": "The lattice lengths are the unstrained crystal's, and the bare levels the strained film's.", "bare_work_function_eV": 4.54}, "fit": "2 cells of Ni₂Si(100) on 2 of GdNbO₄(010), with [001] along [100], in 54.1 Å² and 156 atoms; the film is strained by +4.8% and −0.2% in the plane and −2.1% along its normal", "values": {"electron_barrier_eV": 0.91, "hole_barrier_eV": 4.28, "work_of_separation_J_per_m2": 1.35, "shortest_distance_across_A": 1.87, "interface_dipole_eV": 0.52}, "standard_errors": {}, "definitions": {"electron_barrier_eV": "The substrate's conduction edge less the Fermi level.", "hole_barrier_eV": "The Fermi level less the substrate's valence edge.", "work_of_separation_J_per_m2": "The energy to part the interface into two relaxed slabs, with the film still strained.", "shortest_distance_across_A": "The shortest distance between an atom of the substrate and one of the film.", "interface_dipole_eV": "How far joining raises the film's levels against the substrate's, from where a common vacuum level puts them."}, "search": ["the learned potential PET-MAD, with D3's dispersion, relaxed 30 placings of 3 pairs of endings, and has a work of separation of 1.53 J/m² for this one", "GdNbO₄ ends, before relaxing and in one cell of its face, in O₂, GdNb at 1.0 Å, O₂ at 2.0 Å, O₂ at 2.7 Å", "Ni₂Si ends, before relaxing and in one cell of its face, in Ni, Ni at 0.4 Å, NiSi at 1.1 Å, NiSi at 1.7 Å", "the potential has no spin, and was given Y in place of Gd"], "other_endings": ["in the same DFT with Ni₂Si ending in Ni, NiSi at 0.7 Å, NiSi at 1.3 Å, Ni at 2.0 Å, which ranks 0.16 J/m² behind: electron barrier 0.78 eV, hole barrier 4.40 eV, dipole +0.87 eV and work of separation 1.10 J/m², with a bare work function of 4.76 eV for Ni₂Si and Ni–O nearest across (its joined cell's furthest atom, of Ni, moved 0.52 Å)", "in the same DFT with Ni₂Si ending in NiSi, NiSi at 0.7 Å, Ni at 1.4 Å, Ni at 1.8 Å, which ranks 0.41 J/m² behind: electron barrier 0.49 eV, hole barrier 4.70 eV, dipole +0.99 eV and work of separation 0.95 J/m², with a bare work function of 4.59 eV for Ni₂Si and Si–O nearest across (its joined cell's furthest atom, of O, moved 0.34 Å)"], "bonding": "shortest distance across 1.87 Å (Ni–O, the film's atom first); contacts within 1.17 times their covalent radii and 0.7 Å of both atoms' shortest: Ni–O 7.4 per nm² at 1.87–1.94 Å, Si–Gd 1.8 per nm² at 3.42 Å, Ni–Gd 1.8 per nm² at 3.58 Å", "structure": {"cell_A": [[-4.697, 5.31, 0.0], [-5.493, -5.31, 0.0], [0.0, 0.0, 48.0]], "symbols": "O O Gd Nb O O O O Nb Gd O O O O Gd Nb O O O O Nb Gd O O O O Gd Nb O O O O Nb Gd O O O O Gd Nb O O O O Nb Gd O O O O Gd Nb O O O O Nb Gd O O O O Gd Nb O O O O Nb Gd O O O O Gd Nb O O O O Nb Gd O O O O Gd Nb O O O O Nb Gd O O Ni Si Si Ni Ni Ni Ni Si Si Ni Ni Ni Ni Si Si Ni Ni Ni Ni Si Si Ni Ni Ni Ni Si Si Ni Ni Ni Ni Si Si Ni Ni Ni Ni Si Si Ni Ni Ni Ni Si Si Ni Ni Ni Ni Si Si Ni Ni Ni Ni Si Si Ni Ni Ni", "substrate_atoms": 96, "positions_from_the_learned_potential_A": [[-5.34, -1.09, 7.23], [-2.29, 1.1, 7.23], [-3.62, 2.66, 8.21], [-1.27, 0.0, 8.27], [-7.59, -1.27, 9.09], [-5.54, -4.04, 9.09], [-2.65, 1.32, 9.9], [-4.59, 3.99, 9.9], [-3.82, 0.0, 10.68], [-6.57, -2.65, 10.92], [-5.04, 0.85, 11.79], [-7.7, -0.85, 11.79], [-2.43, 1.81, 12.67], [-4.82, 3.5, 12.67], [-6.37, -0.0, 13.56], [-3.62, 2.66, 13.81], [-4.77, 1.36, 14.63], [-7.96, -1.36, 14.63], [-5.42, -1.36, 15.34], [-2.23, 1.36, 15.34], [-6.57, -2.66, 16.16], [-3.82, 0.0, 16.4], [-7.76, -1.81, 17.3], [-5.37, -3.5, 17.3], [-5.18, -0.84, 18.18], [-2.47, 0.84, 18.18], [-3.62, 2.66, 19.07], [-1.27, 0.0, 19.32], [-7.52, -1.3, 20.14], [-5.62, -4.01, 20.14], [-2.67, 1.3, 20.84], [-4.57, 4.01, 20.84], [-3.82, -0.0, 21.66], [-6.57, -2.66, 21.91], [-5.01, 0.84, 22.8], [-7.72, -0.84, 22.8], [-2.41, 1.8, 23.68], [-4.83, 3.5, 23.68], [-6.36, -0.0, 24.52], [-3.62, 2.66, 24.78], [-4.83, 1.39, 25.6], [-7.88, -1.39, 25.58], [-5.35, -1.34, 26.41], [-2.29, 1.29, 26.34], [-6.56, -2.7, 27.07], [-3.82, 0.01, 27.35], [-7.81, -1.85, 28.15], [-5.43, -3.62, 28.24], [-4.95, 4.22, 7.23], [-7.39, 1.1, 7.23], [-4.02, -2.65, 8.21], [-6.37, 0.0, 8.27], [-2.5, -1.27, 9.09], [-5.14, 1.27, 9.09], [-7.75, 1.32, 9.9], [-4.99, -1.32, 9.9], [-8.92, 0.0, 10.68], [-6.17, 2.66, 10.92], [-5.44, -4.46, 11.79], [-2.6, -0.85, 11.79], [-7.52, 1.81, 12.67], [-5.21, -1.81, 12.67], [-1.27, -0.0, 13.56], [-4.02, -2.66, 13.81], [-5.17, -3.95, 14.63], [-2.87, -1.36, 14.63], [-5.02, 3.95, 15.34], [-7.32, 1.36, 15.34], [-6.17, 2.66, 16.16], [-8.92, 0.0, 16.4], [-2.67, -1.81, 17.3], [-4.98, 1.81, 17.3], [-4.78, 4.47, 18.18], [-7.56, 0.84, 18.18], [-4.02, -2.66, 19.07], [-6.37, -0.0, 19.32], [-2.42, -1.3, 20.14], [-5.22, 1.3, 20.14], [-7.77, 1.3, 20.84], [-4.97, -1.3, 20.84], [-8.92, -0.0, 21.66], [-6.17, 2.66, 21.91], [-5.41, -4.47, 22.8], [-2.63, -0.84, 22.8], [-7.51, 1.8, 23.68], [-5.23, -1.81, 23.71], [-1.28, 0.0, 24.51], [-4.02, -2.68, 24.8], [-5.27, -3.93, 25.6], [-2.81, -1.4, 25.62], [-4.9, 3.94, 26.33], [-7.48, 1.39, 26.32], [-6.2, 2.69, 27.03], [-8.91, -0.01, 27.32], [-2.29, -1.44, 28.23], [-5.41, 1.41, 28.13], [-7.36, 2.23, 40.77], [-4.18, -1.36, 40.67], [-7.95, 0.06, 40.31], [-6.41, -1.71, 40.18], [-4.83, -3.53, 39.69], [-6.03, 0.77, 39.25], [-4.44, -1.0, 38.45], [-2.92, -2.78, 38.5], [-6.65, -1.43, 37.95], [-8.18, 0.32, 37.89], [-5.06, -3.14, 37.22], [-5.74, 0.37, 36.78], [-7.35, 2.24, 36.21], [-4.17, -1.32, 36.06], [-7.89, 0.01, 35.6], [-6.38, -1.75, 35.47], [-4.75, -3.62, 34.83], [-6.07, 0.85, 34.44], [-4.42, -1.02, 33.79], [-2.91, -2.79, 33.68], [-6.62, -1.43, 33.22], [-8.15, 0.31, 33.04], [-5.06, -3.12, 32.43], [-5.76, 0.47, 32.1], [-7.38, 2.33, 31.42], [-4.19, -1.24, 30.93], [-7.95, 0.19, 30.68], [-6.41, -1.61, 30.92], [-4.86, -3.47, 30.06], [-5.89, 0.8, 29.82], [-4.61, 4.88, 40.77], [-1.43, 1.29, 40.67], [-5.2, 2.71, 40.31], [-3.66, 0.94, 40.18], [-2.09, -0.88, 39.69], [-3.28, 3.43, 39.25], [-1.7, 1.65, 38.45], [-0.17, -0.12, 38.5], [-3.91, 1.22, 37.95], [-5.43, 2.97, 37.89], [-2.32, -0.49, 37.22], [-3.0, 3.03, 36.78], [-4.6, 4.89, 36.21], [-1.42, 1.34, 36.06], [-5.15, 2.66, 35.6], [-3.63, 0.91, 35.47], [-2.0, -0.95, 34.83], [-3.32, 3.53, 34.44], [-1.68, 1.64, 33.79], [-0.16, -0.12, 33.65], [-3.87, 1.21, 33.2], [-5.42, 2.97, 33.11], [-2.31, -0.47, 32.41], [-3.04, 3.09, 32.12], [-4.6, 4.97, 31.38], [-1.44, 1.41, 31.07], [-5.15, 2.78, 30.81], [-3.63, 0.99, 30.82], [-2.04, -0.9, 30.06], [-3.13, 3.42, 29.82]], "relaxed_positions_A": [[-5.34, -1.09, 7.23], [-2.29, 1.1, 7.23], [-3.62, 2.66, 8.21], [-1.27, 0.0, 8.27], [-7.59, -1.27, 9.09], [-5.54, -4.04, 9.09], [-2.65, 1.32, 9.9], [-4.59, 3.99, 9.9], [-3.82, 0.0, 10.68], [-6.57, -2.65, 10.92], [-5.04, 0.85, 11.79], [-7.7, -0.85, 11.79], [-2.43, 1.81, 12.67], [-4.82, 3.5, 12.67], [-6.37, 0.0, 13.56], [-3.62, 2.66, 13.81], [-4.77, 1.36, 14.63], [-7.96, -1.36, 14.63], [-5.42, -1.36, 15.34], [-2.23, 1.36, 15.34], [-6.57, -2.66, 16.16], [-3.82, 0.0, 16.4], [-7.76, -1.81, 17.3], [-5.37, -3.5, 17.3], [-5.18, -0.84, 18.18], [-2.47, 0.84, 18.18], [-3.62, 2.66, 19.07], [-1.27, 0.0, 19.32], [-7.52, -1.3, 20.14], [-5.62, -4.01, 20.14], [-2.67, 1.3, 20.84], [-4.57, 4.01, 20.84], [-3.82, 0.0, 21.66], [-6.57, -2.66, 21.91], [-5.01, 0.84, 22.8], [-7.72, -0.84, 22.8], [-2.44, 1.81, 23.68], [-4.81, 3.5, 23.68], [-6.36, 0.0, 24.58], [-3.62, 2.67, 24.82], [-4.83, 1.4, 25.64], [-7.89, -1.39, 25.61], [-5.34, -1.32, 26.41], [-2.31, 1.3, 26.35], [-6.56, -2.69, 27.09], [-3.82, 0.02, 27.45], [-7.8, -1.89, 28.2], [-5.45, -3.58, 28.29], [-4.95, 4.22, 7.23], [-7.39, 1.1, 7.23], [-4.02, -2.65, 8.21], [-6.37, 0.0, 8.27], [-2.5, -1.27, 9.09], [-5.14, 1.27, 9.09], [-7.75, 1.32, 9.9], [-4.99, -1.32, 9.9], [-8.92, 0.0, 10.68], [-6.17, 2.66, 10.92], [-5.44, -4.46, 11.79], [-2.6, -0.85, 11.79], [-7.52, 1.81, 12.67], [-5.21, -1.81, 12.67], [-1.27, 0.0, 13.56], [-4.02, -2.66, 13.81], [-5.17, -3.95, 14.63], [-2.87, -1.36, 14.63], [-5.02, 3.95, 15.34], [-7.32, 1.36, 15.34], [-6.17, 2.66, 16.16], [-8.92, 0.0, 16.4], [-2.67, -1.81, 17.3], [-4.98, 1.81, 17.3], [-4.78, 4.47, 18.18], [-7.56, 0.84, 18.18], [-4.02, -2.66, 19.07], [-6.37, 0.0, 19.32], [-2.42, -1.3, 20.14], [-5.22, 1.3, 20.14], [-7.77, 1.3, 20.84], [-4.97, -1.3, 20.84], [-8.92, 0.0, 21.66], [-6.17, 2.66, 21.91], [-5.41, -4.47, 22.8], [-2.63, -0.84, 22.8], [-7.54, 1.81, 23.67], [-5.22, -1.81, 23.7], [-1.28, -0.0, 24.57], [-4.02, -2.67, 24.83], [-5.26, -3.91, 25.63], [-2.82, -1.39, 25.65], [-4.89, 3.96, 26.35], [-7.49, 1.38, 26.32], [-6.2, 2.69, 27.05], [-8.9, -0.0, 27.43], [-2.29, -1.48, 28.28], [-5.48, 1.41, 28.18], [-7.35, 2.23, 40.87], [-4.17, -1.36, 40.76], [-7.94, 0.06, 40.41], [-6.4, -1.71, 40.28], [-4.83, -3.53, 39.79], [-6.02, 0.78, 39.35], [-4.43, -1.0, 38.55], [-2.91, -2.77, 38.59], [-6.65, -1.43, 38.04], [-8.17, 0.32, 37.99], [-5.06, -3.14, 37.32], [-5.74, 0.38, 36.88], [-7.34, 2.24, 36.31], [-4.16, -1.32, 36.16], [-7.88, 0.01, 35.7], [-6.37, -1.75, 35.56], [-4.71, -3.66, 34.9], [-6.1, 0.89, 34.5], [-4.43, -1.02, 33.93], [-2.93, -2.76, 33.66], [-6.61, -1.45, 33.29], [-8.14, 0.3, 33.07], [-5.1, -3.12, 32.5], [-5.72, 0.43, 32.17], [-7.37, 2.3, 31.44], [-4.19, -1.25, 30.93], [-7.94, 0.16, 30.71], [-6.41, -1.64, 30.98], [-4.81, -3.49, 30.11], [-5.86, 0.68, 29.87], [-4.61, 4.89, 40.87], [-1.42, 1.3, 40.76], [-5.19, 2.71, 40.41], [-3.65, 0.95, 40.28], [-2.08, -0.87, 39.79], [-3.27, 3.43, 39.35], [-1.69, 1.66, 38.55], [-0.16, -0.12, 38.59], [-3.9, 1.23, 38.04], [-5.43, 2.98, 37.99], [-2.31, -0.48, 37.32], [-2.99, 3.03, 36.88], [-4.6, 4.9, 36.31], [-1.42, 1.34, 36.16], [-5.14, 2.67, 35.7], [-3.62, 0.91, 35.56], [-1.96, -0.99, 34.91], [-3.34, 3.57, 34.51], [-1.69, 1.64, 33.92], [-0.18, -0.09, 33.63], [-3.86, 1.19, 33.28], [-5.41, 2.96, 33.13], [-2.35, -0.47, 32.49], [-3.0, 3.04, 32.18], [-4.58, 4.93, 31.41], [-1.42, 1.36, 31.04], [-5.16, 2.75, 30.82], [-3.62, 0.98, 30.89], [-2.01, -0.91, 30.11], [-3.14, 3.4, 29.88]], "largest_force_eV_per_A": 0.06}, "run_times": ["structure search with the learned potential PET-MAD and D3 (156 atoms): 399 s on 16 vCPUs (AMD EPYC).", "r²SCAN+rVV10 potentials and edges of a bulk crystal in our DFT code (12 atoms): 18 s on 16 vCPUs (AMD EPYC).", "HSE06 band edges of a bulk crystal in our DFT code (12 atoms): 48 s on 16 vCPUs (AMD EPYC).", "r²SCAN+rVV10 relaxation of a slab in our DFT code, 5 runs (96 to 156 atoms): 253 to 4,473 s each on 16 vCPUs (AMD EPYC, Intel Xeon).", "r²SCAN+rVV10 single point of a slab in our DFT code, 4 runs (96 to 156 atoms): 352 to 11,522 s each on 16 vCPUs (AMD EPYC, Intel Xeon).", "r²SCAN+rVV10 relaxation of a slab in our DFT code, 3 runs (60 atoms): 43 to 76 s each on 16 vCPUs (AMD EPYC).", "r²SCAN+rVV10 single point of a slab in our DFT code, 3 runs (60 atoms): 82 to 93 s each on 16 vCPUs (AMD EPYC, Intel Xeon)."]}